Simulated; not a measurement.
{"formula": "LaP6N12H4", "space_group": "Aem2", "property": "magnetic ground state among collinear orders", "method": {"name": "r²SCAN", "program": "dft", "known_error": "On insulators without a U in our tests, it told rightly whether a magnet has a net moment or is an antiferromagnet in 124 of 135, missed measured ordered moments by 0.4 μB on average, and gave an order to 9 of 22 that really have none. Its competing phases and elements may have used any of our builds. Put on one zero, their energies agreed within 0.13 meV per atom in nine of ten, but about one magnetic run in fifty ended in another state."}, "notes": ["The moments are spins alone, and a site's is that within a sphere whose radius is about 0.4 of its atom's shortest bond."], "caution": "Some of these results are doubtful; see the notes after them.", "values": {"magnetic_order": "ferromagnetic", "kind_of_order_is_decided_in_this_method": false, "net_moment_μB_per_formula_unit": 1.0, "magnetisation_T": 0.047, "site_moments_μB": {"La": 0.22}, "list_of_orders_from_another_structure_or_filling": [{"order": "spins opposed in none of the La–La pairs at 4.89 Å, none at 4.98 Å and all at 11.98 Å", "energy_meV_per_magnetic_atom": -0.4}, {"order": "parallel spins", "energy_meV_per_magnetic_atom": 0}, {"order": "spins opposed in all of the La–La pairs at 4.89 Å, half at 4.98 Å and half at 11.98 Å", "energy_meV_per_magnetic_atom": 5.8}, {"order": "spins opposed in none of the La–La pairs at 4.89 Å, half at 4.98 Å and none at 11.98 Å", "energy_meV_per_magnetic_atom": 8.5}]}, "structure": {"cell": {"a": 8.642, "b": 23.431, "c": 4.882}, "sites": [["La", "4c", 0.2158, 0.25, 0], ["P", "8d", 0.0885, 0.1447, 0.4269], ["P", "8d", 0.2725, 0.0351, 0.3908], ["P", "8d", 0.4142, 0.1535, 0.4394], ["N", "8d", 0.0613, 0.1582, 0.1065], ["N", "8d", 0.1148, 0.0728, 0.4666], ["N", "8d", 0.2446, 0.1764, 0.5259], ["N", "8d", 0.283, 0.0215, 0.069], ["N", "8d", 0.4093, 0.0817, 0.4698], ["N", "8d", 0.446, 0.1746, 0.1296], ["H", "8d", 0.0138, 0.0528, 0.4177], ["H", "8d", 0.4823, 0.0637, 0.9753]], "relaxed_in": "r²SCAN", "starting_structure": "a guess, made by putting other elements into another crystal's structure, and relaxing or resizing it with learned potentials"}, "ground_state": {"method": "r²SCAN", "program": "dft", "energy_above_hull_meV_per_atom": 48}, "notes_on_the_results": {"notes": ["By their coarse meshes of k-points, the list's energies can be several meV off.", "The runs in the list of orders had another structure, spin state or filling of the orbitals than the ground state, so their energies don't measure the coupling of its spins.", "The crystal's relaxation began in space group Fmm2 with 23 atoms in the primitive cell, and didn't keep that symmetry.", "The magnetic order is undecided, since the lowest states are too close to rank with confidence. One of them has opposed spins and no net moment, and the values are for another.", "This is the lowest state found from seven collinear starts. The list's distances and energies, per La, are from rougher runs with fewer k-points, on the structure to which parallel spins first relaxed. With the two compared states relaxed and with the full k-points, the best other state (spins opposed in none of the pairs at 4.89 Å, half at 4.98 Å and none at 11.98 Å) lies 0.2 meV per La higher. Most of the moment lies outside the spheres of the atoms that count as magnetic, so these energies aren't couplings between those atoms' spins. The gap depends on the order: in r²SCAN and on the same k-points, another state, with opposed spins and no net moment, has a gap that is 0.07 eV wider. The list leaves out further states, from +21 up. In the list, the states at −0.4 and 0 are metals.", "Parallel spins gain 184 meV per La by a distortion that changes the crystal's symmetry, to which an opposed order led, and the comparison allows for that.", "Where a spin is spread over several atoms, as here, the gap in r²SCAN was typically about half of HSE06's in our tests."]}}